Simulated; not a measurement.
{"series": "Ta at the Σ5 (210)[001] symmetric tilt boundary of fcc metals", "what_changes": "the host", "about": "These values are gathered from the members' own records, and the series may have further members that aren't given here. A pair of members is compared in the methods that have both. The methods disagree on it if two put it in opposite orders, each by more than any stated margin, and it's otherwise too close to tell if one is within that margin. Signs are counted likewise. A percentage is null where the mean size is within the margin. Agreement between methods doesn't show that they're right.", "quantities": [{"quantity": "segregation energy, in eV: the guest's lowest form at the boundary less its lowest in the bulk, so negative where it's bound", "methods_and_checks": ["r²SCAN relaxations, from a learned potential's search, with the other methods as single points on those structures, scaled to their own lattices. They're at 0 K, with one guest in a small periodic cell. In our tests on 14 cases in metals, twice the area moved the lowest segregation energy by 0.04 eV on average (6% of the mean size, and at most 0.20 eV), and the change in the work of separation by 0.05 eV on average (5% of the mean size, and at most 0.39 eV). Harder searches on other potentials found a form over 0.05 eV lower, in the bulk or at the boundary, in none of 40 random cases, and on the faces in 1 of 40. This sort missed its lab check, of segregation energies in metals. Differences between guests' enthalpies in one metal were off by 0.43 eV, or 139% of their measured size. The median of three of our higher-energy boundaries stood for a polycrystal. Ours is the lowest site's energy at 0 K, while a measurement is made hot, and averages over many sites."], "members": [{"member": "Cu", "r²SCAN": -0.55, "PBEsol": -0.57, "RPBE": -0.39}, {"member": "Rh", "r²SCAN": -0.1, "PBEsol": -0.12, "RPBE": -0.09}, {"member": "Ir", "r²SCAN": -0.18, "PBEsol": -0.18, "RPBE": -0.16}], "agreement": {"margin": 0.05, "all methods": {"on_each_member's_sign": {"agree": 3, "disagree": 0}, "on_each_pair's_order": {"agree": 3, "disagree": 0}}, "PBEsol against r²SCAN": {"on_each_member's_sign": {"agree": 3, "disagree": 0}, "on_each_pair's_order": {"agree": 3, "disagree": 0}, "mean_difference": -0.0133, "mean_absolute_difference_as_percent_of_the_mean_size": 4.8, "mean_absolute_difference_in_changes_between_members_as_percent_of_their_mean_size": 4.4}, "RPBE against r²SCAN": {"on_each_member's_sign": {"agree": 3, "disagree": 0}, "on_each_pair's_order": {"agree": 3, "disagree": 0}, "mean_difference": 0.0633, "mean_absolute_difference_as_percent_of_the_mean_size": 22.9, "mean_absolute_difference_in_changes_between_members_as_percent_of_their_mean_size": 33.3}}}, {"quantity": "change in the ideal work of separation, in eV for each guest, when the boundary is parted into two free faces, with the guest in its lowest form on or just under either face", "methods_and_checks": ["r²SCAN relaxations, from a learned potential's search, with the other methods as single points on those structures, scaled to their own lattices. They're at 0 K, with one guest in a small periodic cell. In our tests on 14 cases in metals, twice the area moved the lowest segregation energy by 0.04 eV on average (6% of the mean size, and at most 0.20 eV), and the change in the work of separation by 0.05 eV on average (5% of the mean size, and at most 0.39 eV). Harder searches on other potentials found a form over 0.05 eV lower, in the bulk or at the boundary, in none of 40 random cases, and on the faces in 1 of 40. This sort passed its lab check, of the sign of a guest's effect on cohesion in metals. Most of those measurements are loose, and the size of the change is unchecked."], "members": [{"member": "Cu", "r²SCAN": 0.11, "PBEsol": 0.14, "RPBE": -0.01}, {"member": "Rh", "note": "In r²SCAN, on the faces, the cell without the guest is magnetic, which may be an artefact.", "r²SCAN": -0.21, "PBEsol": -0.19, "RPBE": -0.19}, {"member": "Ir", "note": "So its faces are metastable, and the value of a guest that disturbs them is unsure by up to about 0.5 eV.", "r²SCAN": -0.13, "PBEsol": -0.13, "RPBE": -0.13}], "agreement": {"margin": 0.05, "all methods": {"on_each_member's_sign": {"agree": 2, "disagree": 0, "too_close_to_tell": 1}, "on_each_pair's_order": {"agree": 3, "disagree": 0}}, "PBEsol against r²SCAN": {"on_each_member's_sign": {"agree": 3, "disagree": 0}, "on_each_pair's_order": {"agree": 3, "disagree": 0}, "mean_difference": 0.0167, "mean_absolute_difference_as_percent_of_the_mean_size": 11.1, "mean_absolute_difference_in_changes_between_members_as_percent_of_their_mean_size": 9.4}, "RPBE against r²SCAN": {"on_each_member's_sign": {"agree": 2, "disagree": 0, "too_close_to_tell": 1}, "on_each_pair's_order": {"agree": 3, "disagree": 0}, "mean_difference": -0.0333, "mean_absolute_difference_as_percent_of_the_mean_size": 31.1, "mean_absolute_difference_in_changes_between_members_as_percent_of_their_mean_size": 43.7}}}]}